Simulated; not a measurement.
{"series": "Ta in silicides, on a non-metal's site", "what_changes": "the host", "about": "These values are gathered from the members' own records, and the series may have further members that aren't given here. A pair of members is compared in the methods that have both. The methods disagree on it if two put it in opposite orders, each by more than any stated margin, and it's otherwise too close to tell if one is within that margin. Signs are counted likewise. A percentage is null where the mean size is within the margin. Agreement between methods doesn't show that they're right.", "quantities": [{"quantity": "the solution energy from the guest's element, with the replaced atom going to its own pure element, in eV", "methods_and_checks": [{"for": ["C49 TiSi₂ (Si site)", "TiSi (Si site)", "TiSi₂ (Si site)", "Ti₅Si₃ (Si site)", "CoSi₂ (Si site)", "NiSi₂ (Si site)", "Ni₂Si (Si site)", "Ni₃Si (Si site)", "ZrSi₂ (Si site)", "NbSi₂ (Si site)", "MoSi₂ (Si site)", "Mo₃Si (Si site)", "CsCl-type RuSi (Si site)", "RhSi (Si site)", "Pd₂Si (Si site)", "WSi₂ (Si site)", "IrSi (Si site)"], "about": "Calculated in the DFT code at 0 K, at r²SCAN's structures, which began from a learned potential's search. The other methods are single points. These solution energies haven't been checked against measurements."}, {"for": ["VSi₂ (Si site)", "CoSi (Si site)"], "about": "The other methods are single points. These solution energies haven't been checked against measurements."}], "members": [{"member": "C49 TiSi₂ (Si site)", "r²SCAN": 1.13, "PBEsol": 1.41, "RPBE": 1.13, "optB86b-vdW": 1.22}, {"member": "TiSi (Si site)", "r²SCAN": 3.53, "PBEsol": 3.56, "RPBE": 3.28, "optB86b-vdW": 3.36}, {"member": "TiSi₂ (Si site)", "r²SCAN": 1.5, "PBEsol": 1.78, "RPBE": 1.48, "optB86b-vdW": 1.52}, {"member": "Ti₅Si₃ (Si site)", "r²SCAN": 3.71, "PBEsol": 3.69, "RPBE": 3.46, "optB86b-vdW": 3.47}, {"member": "VSi₂ (Si site)"}, {"member": "CoSi (Si site)"}, {"member": "CoSi₂ (Si site)", "r²SCAN": 0.58, "PBEsol": 0.76, "RPBE": 0.47, "optB86b-vdW": 0.51}, {"member": "NiSi₂ (Si site)", "r²SCAN": 0.81, "PBEsol": 0.98, "RPBE": 0.72, "optB86b-vdW": 0.75}, {"member": "Ni₂Si (Si site)", "r²SCAN": 1.66, "PBEsol": 1.81, "RPBE": 1.55, "optB86b-vdW": 1.56}, {"member": "Ni₃Si (Si site)", "r²SCAN": 0.73, "PBEsol": 0.85, "RPBE": 0.6, "optB86b-vdW": 0.56}, {"member": "ZrSi₂ (Si site)", "r²SCAN": 1.6, "PBEsol": 1.87, "RPBE": 1.61, "optB86b-vdW": 1.71}, {"member": "NbSi₂ (Si site)", "r²SCAN": 1.98, "PBEsol": 2.2, "RPBE": 1.93, "optB86b-vdW": 1.96}, {"member": "MoSi₂ (Si site)", "note": "Its own record lists a doubt.", "r²SCAN": 2.32, "PBEsol": 2.56, "RPBE": 2.24, "optB86b-vdW": 2.24}, {"member": "Mo₃Si (Si site)", "r²SCAN": 2.0, "PBEsol": 2.17, "RPBE": 1.84, "optB86b-vdW": 1.87}, {"member": "CsCl-type RuSi (Si site)", "note": "Its own record lists a doubt.", "r²SCAN": 0.74, "PBEsol": 1.12, "RPBE": 0.88, "optB86b-vdW": 0.86}, {"member": "RhSi (Si site)", "r²SCAN": 2.15, "PBEsol": 2.45, "RPBE": 2.03, "optB86b-vdW": 2.07}, {"member": "Pd₂Si (Si site)", "r²SCAN": 1.8, "PBEsol": 2.01, "RPBE": 1.66, "optB86b-vdW": 1.73}, {"member": "WSi₂ (Si site)", "note": "Its own record lists a doubt.", "r²SCAN": 2.58, "PBEsol": 2.79, "RPBE": 2.46, "optB86b-vdW": 2.47}, {"member": "IrSi (Si site)", "r²SCAN": 1.19, "PBEsol": 1.51, "RPBE": 1.12, "optB86b-vdW": 1.12}]}]}